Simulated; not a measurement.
{"material": "Fm-3m NaF(100) on P4/nmm NdOCl(001)", "family": "junctions of semiconductors and insulators", "design": {"substrate": "NdOCl", "film": "NaF", "fit": 1}, "method": "One abrupt interface between two stoichiometric slabs in vacuum, at 0 K, with the film strained to the substrate. Indices are on the axes of each space group's standard setting. Each crystal was relaxed beforehand in r²SCAN+rVV10 in VASP. The learned potential PET-MAD ranked its faces and endings, and with D3 chose the arrangement, and but for magnetic metals and some other magnets set the film's thinning and inner displacements and each slab's far face, which DFT holds as they are. r²SCAN+rVV10 in our DFT code (PAW, 480 eV, dipole correction) relaxed up to 6 Å on each side of the interface, and the same atoms of each slab alone, for up to three pairs of endings. The values are those of the pair with the highest work of separation less the cost of its two cuts, which is the potential's less what the bare slabs gain in DFT. Band edges are those of the unstrained bulk crystals in HSE06, plus any spin–orbit shift from r²SCAN in VASP, lined up by the atoms' potentials in each slab's middle, and followed to the interface along any field there.", "check_against_measurements": {"summary": "The valence offsets were compared with published measurements on 103 pairs, whatever face was measured, and the conduction offsets on 40, many of them derived from measured gaps. They were 0.91 and 0.93 eV off (root mean square). Half of the valence offsets were within 0.38 eV, but 19 missed by over 1 eV, and the worst by 3.9 eV. Sorted afterwards, those with a face that is said to be made neutral by a partly filled plane, or with a warning of a field, did no better than predicting no change, and those with a gap of over 6 eV were about 1.2 eV off. The work and the dipole are unchecked. About a fifth of the library was added after this comparison: most of its magnets, ordered alloys and semimetals, every crystal of over 24 atoms, and those with Pr, Nd or a noble gas.", "properties": {"valence offset": {"bar": "missed, with a mean error in a change of 0.92 eV, against a bar of 0.35 and 1.76 for predicting no change", "least_change_taken_as_resolved": "0.95 eV"}, "conduction offset": {"bar": "missed, with a mean error in a change of 0.70 eV, against a bar of 0.35 and 1.42 for predicting no change", "least_change_taken_as_resolved": "0.95 eV"}}}, "known_limit": "Our DFT code often warns that a k-mesh, which is shifted off Γ, lacks the crystal's symmetry. For 107 bulk crystals with that warning, the HSE06 gaps were within 0.1 eV of VASP's. Its effect on the slabs is untested.", "warnings": ["The 4f electrons of Nd are held in the core, as for a trivalent atom, by pslibrary's PAW files with an added f projector that was set by agreement with VASP.", "In real NdOCl, 4f levels can lie inside this gap, which may then be narrower by half an eV or more, and neither code has them.", "Nothing tests how far the two crystals would react in time, or whether this interface could be grown. Other faces, endings or oxygen contents can give very different values."], "substrate": {"formula": "NdOCl", "space_group": "P4/nmm", "lattice_lengths_A": [4.031, 4.031, 6.765], "face": "(001)", "cells_in_the_ending": 1, "outer_planes_before_relaxing": "Cl, Nd at 1.3 Å, O₂ at 2.5 Å", "on_the_relaxed_bare_face": "each element's outermost atom lies at a depth of 0.0 Å for Cl, 1.4 Å for Nd and 2.6 Å for O", "hse06_gap_eV": 5.94, "r2scan_rvv10_gap_without_spin_orbit_coupling_eV": 5.06, "spin_orbit_coupling_included": true, "bare_ionisation_energy_eV": 8.0, "bare_electron_affinity_eV": 2.06}, "film": {"formula": "NaF", "space_group": "Fm-3m", "lattice_lengths_A": [4.546, 4.546, 4.546], "face": "(100)", "cells_in_the_ending": 1, "outer_planes_before_relaxing": "NaF, NaF at 2.3 Å", "on_the_relaxed_bare_face": "each element's outermost atom lies at a depth of 0.0 Å for F and 0.0 Å for Na", "note": "The lattice lengths are the unstrained crystal's, and the bare levels the strained film's.", "hse06_gap_eV": 8.84, "r2scan_rvv10_gap_without_spin_orbit_coupling_eV": 7.39, "spin_orbit_coupling_included": false, "bare_ionisation_energy_eV": 8.32, "bare_electron_affinity_eV": -0.51}, "fit": "8 cells of NaF(100) on 5 of NdOCl(001), with [010] along [120], in 81.3 Å² and 218 atoms; the film is strained by −0.9% and −0.9% in the plane and +0.5% along its normal", "values": {"valence_offset_eV": -0.35, "conduction_offset_eV": 2.55, "work_of_separation_J_per_m2": 0.19, "shortest_distance_across_A": 2.96, "interface_dipole_eV": -0.03, "alignment": "straddling (type I), with the lower conduction edge in NdOCl and the higher valence edge in NdOCl"}, "standard_errors": {}, "definitions": {"valence_offset_eV": "The film's valence edge less the substrate's.", "conduction_offset_eV": "The film's conduction edge less the substrate's.", "work_of_separation_J_per_m2": "The energy to part the interface into two relaxed slabs, with the film still strained.", "shortest_distance_across_A": "The shortest distance between an atom of the substrate and one of the film.", "interface_dipole_eV": "How far joining raises the film's levels against the substrate's, from where a common vacuum level puts them."}, "search": ["the learned potential PET-MAD, with D3's dispersion, relaxed 32 placings, and has a work of separation of 0.34 J/m² for this one", "NdOCl ends, before relaxing and in one cell of its face, in Cl, Nd at 1.3 Å, O₂ at 2.5 Å", "NaF ends, before relaxing and in one cell of its face, in NaF, NaF at 2.3 Å", "the potential has no spin, and was given La in place of Nd"], "other_endings": [], "bonding": "shortest distance across 2.96 Å (Na–Cl, the film's atom first); contacts within 1.17 times their covalent radii and 0.7 Å of both atoms' shortest: Na–Cl 4.9 per nm² at 2.96–3.10 Å", "structure": {"cell_A": [[4.031, 8.062, 0.0], [-8.062, 4.031, 0.0], [0.0, 0.0, 51.2]], "symbols": "Cl Nd O O Nd Cl Cl Nd O O Nd Cl Cl Nd O O Nd Cl Cl Nd O O Nd Cl Cl Nd O O Nd Cl Cl Nd O O Nd Cl Cl Nd O O Nd Cl Cl Nd O O Nd Cl Cl Nd O O Nd Cl Cl Nd O O Nd Cl Cl Nd O O Nd Cl Cl Nd O O Nd Cl Cl Nd O O Nd Cl Cl Nd O O Nd Cl Cl Nd O O Nd Cl Na F Na F Na F Na F Na F Na F Na F Na F Na F Na F Na F Na F Na F Na F Na F Na F Na F Na F Na F Na F Na F Na F Na F Na F Na F Na F Na F Na F Na F Na F Na F Na F Na F Na F Na F Na F Na F Na F Na F Na F Na F Na F Na F Na F Na F Na F Na F Na F Na F Na F Na F Na F Na F Na F Na F Na F Na F Na F Na F Na F Na F Na F Na F Na F", "substrate_atoms": 90, "positions_from_the_learned_potential_A": [[-2.02, 4.03, 6.64], [-4.03, 6.05, 8.07], [-4.03, 4.03, 9.32], [-2.01, 6.05, 9.32], [-2.01, 4.03, 10.56], [-4.03, 6.05, 11.95], [-2.02, 4.03, 13.68], [-4.03, 6.05, 15.01], [-4.03, 4.03, 16.2], [-2.02, 6.05, 16.2], [-2.02, 4.03, 17.38], [-4.03, 6.05, 18.71], [-2.02, 4.03, 20.45], [-4.03, 6.04, 21.84], [-4.03, 4.03, 23.08], [-2.01, 6.05, 23.08], [-2.01, 4.02, 24.32], [-4.02, 6.04, 25.68], [-2.02, 8.06, 6.64], [-4.03, 10.08, 8.07], [-4.03, 8.06, 9.32], [-2.01, 10.08, 9.32], [-2.01, 8.06, 10.56], [-4.03, 10.08, 11.95], [-2.02, 8.06, 13.68], [-4.03, 10.08, 15.01], [-4.03, 8.06, 16.2], [-2.02, 10.08, 16.2], [-2.02, 8.06, 17.38], [-4.03, 10.08, 18.71], [-2.02, 8.06, 20.45], [-4.03, 10.08, 21.83], [-4.02, 8.06, 23.07], [-2.01, 10.08, 23.06], [-2.01, 8.06, 24.32], [-4.02, 10.1, 25.68], [-6.05, 4.03, 6.64], [0.0, 2.02, 8.07], [-8.06, 4.03, 9.32], [-6.04, 6.05, 9.32], [-6.04, 4.03, 10.56], [-0.0, 2.02, 11.95], [-6.05, 4.03, 13.68], [-0.0, 2.02, 15.01], [0.0, 0.0, 16.2], [-6.05, 6.05, 16.2], [-6.05, 4.03, 17.38], [-0.0, 2.02, 18.71], [-6.05, 4.03, 20.45], [-0.0, 2.01, 21.83], [-8.06, 4.03, 23.08], [-6.04, 6.04, 23.07], [-6.05, 4.03, 24.31], [-0.02, 2.05, 25.68], [2.02, 4.03, 6.64], [0.0, 6.05, 8.07], [0.0, 4.03, 9.32], [2.02, 6.05, 9.32], [-6.04, 8.06, 10.56], [0.0, 6.05, 11.95], [2.02, 4.03, 13.68], [0.0, 6.05, 15.01], [-0.0, 4.03, 16.2], [2.02, 6.05, 16.2], [2.02, 4.03, 17.38], [0.0, 6.05, 18.71], [2.02, 4.03, 20.45], [-0.0, 6.05, 21.83], [0.0, 4.03, 23.06], [2.02, 6.05, 23.07], [2.02, 4.04, 24.31], [0.03, 6.01, 25.67], [2.02, 8.06, 6.64], [-4.03, 2.02, 8.07], [0.0, 8.06, 9.32], [-2.01, 2.02, 9.32], [2.02, 8.06, 10.56], [-4.03, 2.02, 11.95], [2.02, 8.06, 13.68], [-4.03, 2.02, 15.01], [-0.0, 8.06, 16.2], [-2.02, 2.02, 16.2], [2.02, 8.06, 17.38], [-4.03, 2.02, 18.71], [2.02, 8.06, 20.45], [0.0, 10.07, 21.84], [0.0, 8.06, 23.08], [-2.01, 2.01, 23.08], [2.02, 8.06, 24.34], [-0.03, 10.05, 25.68], [1.79, 8.05, 44.53], [-0.22, 9.06, 44.56], [-4.25, 11.07, 42.25], [1.8, 8.05, 42.24], [1.79, 8.05, 39.95], [-1.23, 2.0, 39.95], [-0.22, 9.06, 37.66], [1.79, 8.05, 37.66], [1.79, 8.05, 35.38], [0.78, 6.03, 35.38], [-0.22, 9.06, 33.06], [1.79, 8.05, 33.05], [1.8, 8.05, 30.73], [-0.2, 9.06, 30.74], [-0.2, 9.1, 28.44], [1.82, 8.05, 28.25], [-0.22, 4.02, 44.53], [-2.24, 5.02, 44.56], [-6.26, 7.04, 42.25], [-0.22, 4.02, 42.24], [-0.22, 4.02, 39.95], [0.78, 6.03, 39.95], [-2.24, 5.02, 37.66], [-0.22, 4.02, 37.66], [-0.22, 4.02, 35.38], [-1.23, 2.0, 35.38], [-2.24, 5.03, 33.1], [-0.23, 4.02, 33.08], [-0.24, 4.02, 30.78], [-2.23, 5.04, 30.82], [-2.25, 5.08, 28.56], [-0.25, 4.03, 28.48], [-5.26, 9.05, 44.53], [0.79, 6.03, 44.56], [-3.24, 8.05, 42.25], [-5.26, 9.06, 42.24], [-5.26, 9.06, 39.95], [-4.26, 11.07, 39.95], [0.78, 6.03, 37.66], [-5.26, 9.06, 37.66], [-5.26, 9.06, 35.38], [-6.27, 7.04, 35.38], [0.78, 6.03, 33.07], [-5.27, 9.05, 33.07], [-5.28, 9.04, 30.77], [0.78, 6.05, 30.74], [0.75, 6.04, 28.44], [-5.32, 9.02, 28.44], [-2.24, 10.06, 44.53], [-4.25, 11.07, 44.56], [-0.22, 9.06, 42.25], [-2.23, 10.07, 42.24], [-2.24, 10.06, 39.95], [-5.26, 4.02, 39.95], [-4.26, 11.07, 37.66], [-2.24, 10.06, 37.66], [-2.24, 10.06, 35.38], [-3.25, 8.05, 35.38], [-4.26, 11.06, 33.07], [-2.24, 10.06, 33.07], [-2.24, 10.06, 30.77], [-4.27, 11.05, 30.74], [-4.24, 11.03, 28.44], [-2.22, 10.07, 28.45], [-7.28, 5.02, 44.53], [-1.23, 2.0, 44.56], [-5.26, 4.02, 42.25], [-7.27, 5.03, 42.24], [-7.28, 5.02, 39.95], [-6.27, 7.04, 39.95], [-1.23, 2.0, 37.66], [-7.28, 5.02, 37.66], [-7.28, 5.02, 35.38], [-4.26, 11.07, 35.38], [-1.23, 1.99, 33.07], [-7.28, 5.02, 33.08], [-7.27, 5.0, 30.79], [-1.22, 1.98, 30.75], [-1.19, 2.01, 28.45], [-7.23, 4.97, 28.5], [-4.25, 6.03, 44.53], [-6.27, 7.04, 44.56], [-2.23, 5.03, 42.25], [-4.25, 6.04, 42.24], [-4.26, 6.03, 39.95], [-3.25, 8.05, 39.95], [-6.27, 7.04, 37.66], [-4.26, 6.03, 37.66], [-4.26, 6.03, 35.38], [-5.26, 4.02, 35.38], [-6.28, 7.03, 33.09], [-4.26, 6.03, 33.11], [-4.27, 6.03, 30.87], [-6.29, 7.04, 30.82], [-6.3, 7.01, 28.55], [-4.27, 6.05, 28.66], [-1.23, 7.04, 44.53], [-3.25, 8.05, 44.56], [0.79, 6.04, 42.25], [-1.22, 7.04, 42.24], [-1.23, 7.04, 39.95], [-0.22, 9.06, 39.95], [-3.25, 8.05, 37.66], [-1.23, 7.04, 37.66], [-1.23, 7.04, 35.38], [-2.24, 5.02, 35.38], [-3.25, 8.05, 33.09], [-1.23, 7.05, 33.08], [-1.24, 7.06, 30.77], [-3.26, 8.07, 30.81], [-3.28, 8.07, 28.54], [-1.27, 7.1, 28.45], [-3.25, 3.01, 44.53], [-5.26, 4.02, 44.56], [-1.23, 2.0, 42.25], [-3.24, 3.01, 42.24], [-3.25, 3.01, 39.95], [-2.24, 5.02, 39.95], [-5.26, 4.02, 37.66], [-3.25, 3.01, 37.66], [-3.25, 3.01, 35.38], [-0.22, 9.06, 35.38], [-5.26, 4.01, 33.1], [-3.24, 3.01, 33.08], [-3.22, 3.02, 30.79], [-5.26, 4.0, 30.83], [-5.22, 4.02, 28.57], [-3.19, 3.06, 28.5]], "relaxed_positions_A": [[-2.02, 4.03, 6.64], [-4.03, 6.05, 8.07], [-4.03, 4.03, 9.32], [-2.01, 6.05, 9.32], [-2.01, 4.03, 10.56], [-4.03, 6.05, 11.95], [-2.02, 4.03, 13.68], [-4.03, 6.05, 15.01], [-4.03, 4.03, 16.2], [-2.02, 6.05, 16.2], [-2.02, 4.03, 17.38], [-4.03, 6.05, 18.71], [-2.02, 4.03, 20.45], [-4.03, 6.05, 21.79], [-4.03, 4.03, 22.97], [-2.01, 6.05, 22.96], [-2.01, 4.03, 24.15], [-4.01, 6.04, 25.54], [-2.02, 8.06, 6.64], [-4.03, 10.08, 8.07], [-4.03, 8.06, 9.32], [-2.01, 10.08, 9.32], [-2.01, 8.06, 10.56], [-4.03, 10.08, 11.95], [-2.02, 8.06, 13.68], [-4.03, 10.08, 15.01], [-4.03, 8.06, 16.2], [-2.02, 10.08, 16.2], [-2.02, 8.06, 17.38], [-4.03, 10.08, 18.71], [-2.02, 8.06, 20.45], [-4.03, 10.08, 21.78], [-4.03, 8.07, 22.97], [-2.02, 10.08, 22.96], [-2.01, 8.06, 24.15], [-4.02, 10.11, 25.55], [-6.05, 4.03, 6.64], [0.0, 2.02, 8.07], [-8.06, 4.03, 9.32], [-6.04, 6.05, 9.32], [-6.04, 4.03, 10.56], [0.0, 2.02, 11.95], [-6.05, 4.03, 13.68], [0.0, 2.02, 15.01], [0.0, 0.0, 16.2], [-6.05, 6.05, 16.2], [-6.05, 4.03, 17.38], [0.0, 2.02, 18.71], [-6.05, 4.03, 20.45], [-0.0, 2.01, 21.78], [-8.07, 4.03, 22.97], [-6.05, 6.05, 22.97], [-6.05, 4.02, 24.14], [-0.04, 2.05, 25.56], [2.02, 4.03, 6.64], [0.0, 6.05, 8.07], [0.0, 4.03, 9.32], [2.02, 6.05, 9.32], [-6.04, 8.06, 10.56], [0.0, 6.05, 11.95], [2.02, 4.03, 13.68], [0.0, 6.05, 15.01], [0.0, 4.03, 16.2], [2.02, 6.05, 16.2], [2.02, 4.03, 17.38], [0.0, 6.05, 18.71], [2.02, 4.03, 20.45], [0.0, 6.05, 21.77], [0.0, 4.03, 22.96], [2.02, 6.05, 22.96], [2.01, 4.04, 24.15], [0.03, 6.02, 25.55], [2.02, 8.06, 6.64], [-4.03, 2.02, 8.07], [0.0, 8.06, 9.32], [-2.01, 2.02, 9.32], [2.02, 8.06, 10.56], [-4.03, 2.02, 11.95], [2.02, 8.06, 13.68], [-4.03, 2.02, 15.01], [0.0, 8.06, 16.2], [-2.02, 2.02, 16.2], [2.02, 8.06, 17.38], [-4.03, 2.02, 18.71], [2.02, 8.06, 20.45], [0.0, 10.08, 21.78], [0.0, 8.06, 22.96], [-2.02, 2.01, 22.97], [2.01, 8.06, 24.16], [-0.04, 10.04, 25.55], [1.8, 8.05, 44.52], [-0.22, 9.06, 44.56], [-4.25, 11.08, 42.24], [1.8, 8.05, 42.23], [1.79, 8.05, 39.94], [-1.23, 2.0, 39.94], [-0.22, 9.06, 37.65], [1.79, 8.05, 37.65], [1.79, 8.05, 35.37], [0.79, 6.03, 35.37], [-0.22, 9.06, 33.06], [1.8, 8.05, 33.05], [1.8, 8.05, 30.72], [-0.2, 9.06, 30.74], [-0.2, 9.09, 28.42], [1.81, 8.05, 28.3], [-0.22, 4.02, 44.52], [-2.23, 5.03, 44.56], [-6.26, 7.05, 42.24], [-0.21, 4.02, 42.23], [-0.22, 4.02, 39.94], [0.79, 6.03, 39.94], [-2.24, 5.03, 37.65], [-0.22, 4.02, 37.65], [-0.22, 4.02, 35.37], [-1.23, 2.0, 35.37], [-2.23, 5.03, 33.08], [-0.22, 4.02, 33.07], [-0.22, 4.02, 30.76], [-2.23, 5.04, 30.8], [-2.24, 5.07, 28.53], [-0.23, 4.02, 28.47], [-5.26, 9.06, 44.52], [0.79, 6.03, 44.56], [-3.24, 8.05, 42.24], [-5.25, 9.06, 42.23], [-5.26, 9.06, 39.94], [-4.25, 11.07, 39.94], [0.79, 6.03, 37.65], [-5.26, 9.06, 37.65], [-5.26, 9.06, 35.37], [-6.27, 7.04, 35.37], [0.78, 6.04, 33.05], [-5.27, 9.06, 33.07], [-5.28, 9.05, 30.76], [0.78, 6.05, 30.73], [0.76, 6.04, 28.41], [-5.3, 9.02, 28.44], [-2.24, 10.06, 44.52], [-4.25, 11.07, 44.56], [-0.21, 9.06, 42.24], [-2.23, 10.07, 42.23], [-2.24, 10.07, 39.94], [-5.26, 4.02, 39.94], [-4.25, 11.07, 37.65], [-2.24, 10.07, 37.65], [-2.24, 10.07, 35.37], [-3.24, 8.05, 35.37], [-4.26, 11.07, 33.06], [-2.24, 10.06, 33.07], [-2.23, 10.06, 30.77], [-4.26, 11.06, 30.74], [-4.24, 11.04, 28.42], [-2.22, 10.06, 28.48], [-7.27, 5.02, 44.52], [-1.23, 2.0, 44.56], [-5.25, 4.02, 42.24], [-7.27, 5.03, 42.23], [-7.28, 5.03, 39.94], [-6.27, 7.04, 39.94], [-1.23, 2.0, 37.65], [-7.28, 5.03, 37.65], [-7.28, 5.03, 35.37], [-4.25, 11.07, 35.37], [-1.23, 2.0, 33.06], [-7.28, 5.02, 33.07], [-7.27, 5.01, 30.77], [-1.22, 1.99, 30.75], [-1.19, 2.0, 28.43], [-7.24, 4.98, 28.49], [-4.25, 6.03, 44.52], [-6.27, 7.04, 44.56], [-2.23, 5.03, 42.24], [-4.24, 6.04, 42.23], [-4.25, 6.03, 39.94], [-3.24, 8.05, 39.94], [-6.27, 7.04, 37.65], [-4.25, 6.03, 37.65], [-4.25, 6.03, 35.37], [-5.26, 4.02, 35.37], [-6.27, 7.04, 33.08], [-4.25, 6.04, 33.1], [-4.26, 6.04, 30.83], [-6.28, 7.04, 30.8], [-6.29, 7.01, 28.53], [-4.27, 6.04, 28.61], [-1.23, 7.04, 44.52], [-3.24, 8.05, 44.56], [0.79, 6.04, 42.24], [-1.22, 7.05, 42.23], [-1.23, 7.04, 39.94], [-0.22, 9.06, 39.94], [-3.24, 8.05, 37.65], [-1.23, 7.04, 37.65], [-1.23, 7.04, 35.37], [-2.24, 5.03, 35.37], [-3.25, 8.05, 33.08], [-1.23, 7.05, 33.07], [-1.23, 7.06, 30.76], [-3.25, 8.06, 30.8], [-3.28, 8.06, 28.51], [-1.26, 7.09, 28.44], [-3.24, 3.01, 44.52], [-5.26, 4.02, 44.56], [-1.22, 2.01, 42.24], [-3.24, 3.02, 42.23], [-3.24, 3.01, 39.94], [-2.24, 5.03, 39.94], [-5.26, 4.02, 37.65], [-3.24, 3.01, 37.65], [-3.24, 3.01, 35.37], [-0.22, 9.06, 35.37], [-5.26, 4.01, 33.08], [-3.24, 3.01, 33.07], [-3.22, 3.01, 30.77], [-5.25, 4.01, 30.82], [-5.22, 4.01, 28.55], [-3.2, 3.05, 28.49]], "largest_force_eV_per_A": 0.034}, "run_times": ["structure search with the learned potential PET-MAD and D3 (218 atoms): 135 s on 16 vCPUs (Intel Xeon).", "r²SCAN+rVV10 potentials and edges of a bulk crystal in our DFT code, 2 runs (2 to 6 atoms): 4 to 5 s each on 16 vCPUs (AMD EPYC).", "HSE06 band edges of a bulk crystal in our DFT code (6 atoms): 30 s on 16 vCPUs (Intel Xeon).", "HSE06 band edges of a bulk crystal in our DFT code (2 atoms): 6 s on 16 vCPUs (AMD EPYC).", "r²SCAN+rVV10 relaxation of a slab in our DFT code, 3 runs (90 to 218 atoms): 83 to 957 s each on 16 vCPUs (AMD EPYC, Intel Xeon).", "r²SCAN+rVV10 single point of a slab in our DFT code (218 atoms): 226 s on 60 vCPUs (AMD EPYC).", "r²SCAN+rVV10 single point of a slab in our DFT code, 2 runs (90 to 128 atoms): 84 to 115 s each on 16 vCPUs (AMD EPYC, Intel Xeon)."]}